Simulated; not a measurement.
{"series": "Ordered monolayers: R = undec-10-enyl; bare monoclinic ZrO₂(-111); 4.51 molecules per nm²", "what_changes": "the head", "about": "These values are gathered from the members' own records, and the series may have further members that aren't given here. A pair of members is compared in the methods that have both. The methods disagree on it if two put it in opposite orders, each by more than any stated margin, and it's otherwise too close to tell if one is within that margin. Signs are counted likewise. A percentage is null where the mean size is within the margin. Agreement between methods doesn't show that they're right.", "quantities": [{"quantity": "the energy of the equation, per molecule, in eV", "methods_and_checks": ["Plane-wave PAW DFT in VASP 6.6.1, at 0 K with no vibrations. rev-vdW-DF2 relaxed the structures, and r²SCAN+rVV10, optB88-vdW and BEEF-vdW are single points on those. These calculations missed our marks against measured monolayers, as their changes of work function are off by 69 to 87%, mostly too negative, and their energies are unchecked. A second, harder search of 55 random layers found a packing over 0.1 eV lower for 3 of them, by up to 0.3 eV (16%). It moved their changes of work function, which depend strongly on the packing, by about 0.14 eV (12%) on average, and by up to 1.6 eV."], "members": [{"member": "R–COOH → RCOO* + H*", "rev-vdW-DF2": -2.67, "r²SCAN+rVV10": -2.91, "optB88-vdW": -3.16, "BEEF-vdW": -2.01}, {"member": "R–PO(OH)₂ → RPO₃H* + H*", "note": "A proton has passed between the cell's heads, which hold 0 and 2 acidic H, so the equation gives only their average form.", "rev-vdW-DF2": -3.18, "r²SCAN+rVV10": -3.48, "optB88-vdW": -3.61, "BEEF-vdW": -2.4}, {"member": "R–SH → RS* + H*", "note": "Protons moved as it relaxed. In each cell the molecules have given 1 to the face, where by the equation they give 2. The values are of the relaxed structure.", "rev-vdW-DF2": -1.87, "r²SCAN+rVV10": -2.04, "optB88-vdW": -2.29, "BEEF-vdW": -1.15}], "agreement": {"margin": 0.1, "all methods": {"on_each_member's_sign": {"agree": 3, "disagree": 0}, "on_each_pair's_order": {"agree": 3, "disagree": 0}}, "r²SCAN+rVV10 against rev-vdW-DF2": {"on_each_member's_sign": {"agree": 3, "disagree": 0}, "on_each_pair's_order": {"agree": 3, "disagree": 0}, "mean_difference": -0.237, "mean_absolute_difference_as_percent_of_the_mean_size": 9.2, "mean_absolute_difference_in_changes_between_members_as_percent_of_their_mean_size": 9.9}, "optB88-vdW against rev-vdW-DF2": {"on_each_member's_sign": {"agree": 3, "disagree": 0}, "on_each_pair's_order": {"agree": 3, "disagree": 0}, "mean_difference": -0.447, "mean_absolute_difference_as_percent_of_the_mean_size": 17.4, "mean_absolute_difference_in_changes_between_members_as_percent_of_their_mean_size": 5.3}, "BEEF-vdW against rev-vdW-DF2": {"on_each_member's_sign": {"agree": 3, "disagree": 0}, "on_each_pair's_order": {"agree": 3, "disagree": 0}, "mean_difference": 0.72, "mean_absolute_difference_as_percent_of_the_mean_size": 28.0, "mean_absolute_difference_in_changes_between_members_as_percent_of_their_mean_size": 9.2}}}, {"quantity": "the change of work function, in eV", "methods_and_checks": ["Plane-wave PAW DFT in VASP 6.6.1, at 0 K with no vibrations. rev-vdW-DF2 relaxed the structures, and r²SCAN+rVV10, optB88-vdW and BEEF-vdW are single points on those. These calculations missed our marks against measured monolayers, as their changes of work function are off by 69 to 87%, mostly too negative, and their energies are unchecked. A second, harder search of 55 random layers found a packing over 0.1 eV lower for 3 of them, by up to 0.3 eV (16%). It moved their changes of work function, which depend strongly on the packing, by about 0.14 eV (12%) on average, and by up to 1.6 eV."], "members": [{"member": "R–COOH → RCOO* + H*", "rev-vdW-DF2": -1.02, "r²SCAN+rVV10": -0.99, "optB88-vdW": -1.01, "BEEF-vdW": -0.91}, {"member": "R–PO(OH)₂ → RPO₃H* + H*", "note": "A proton has passed between the cell's heads, which hold 0 and 2 acidic H, so the equation gives only their average form.", "rev-vdW-DF2": -0.79, "r²SCAN+rVV10": -0.71, "optB88-vdW": -0.79, "BEEF-vdW": -0.69}, {"member": "R–SH → RS* + H*", "note": "Protons moved as it relaxed. In each cell the molecules have given 1 to the face, where by the equation they give 2. The values are of the relaxed structure.", "rev-vdW-DF2": -0.35, "r²SCAN+rVV10": -0.29, "optB88-vdW": -0.35, "BEEF-vdW": -0.29}], "agreement": {"margin": 0.3, "all methods": {"on_each_member's_sign": {"agree": 2, "disagree": 0, "too_close_to_tell": 1}, "on_each_pair's_order": {"agree": 2, "disagree": 0, "too_close_to_tell": 1}}, "r²SCAN+rVV10 against rev-vdW-DF2": {"on_each_member's_sign": {"agree": 2, "disagree": 0, "too_close_to_tell": 1}, "on_each_pair's_order": {"agree": 2, "disagree": 0, "too_close_to_tell": 1}, "mean_difference": 0.0567, "mean_absolute_difference_as_percent_of_the_mean_size": 7.9, "mean_absolute_difference_in_changes_between_members_as_percent_of_their_mean_size": 7.5}, "optB88-vdW against rev-vdW-DF2": {"on_each_member's_sign": {"agree": 3, "disagree": 0}, "on_each_pair's_order": {"agree": 2, "disagree": 0, "too_close_to_tell": 1}, "mean_difference": 0.00333, "mean_absolute_difference_as_percent_of_the_mean_size": 0.5, "mean_absolute_difference_in_changes_between_members_as_percent_of_their_mean_size": 1.5}, "BEEF-vdW against rev-vdW-DF2": {"on_each_member's_sign": {"agree": 2, "disagree": 0, "too_close_to_tell": 1}, "on_each_pair's_order": {"agree": 2, "disagree": 0, "too_close_to_tell": 1}, "mean_difference": 0.09, "mean_absolute_difference_as_percent_of_the_mean_size": 12.5, "mean_absolute_difference_in_changes_between_members_as_percent_of_their_mean_size": 7.5}}}]}